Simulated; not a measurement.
{"reaction": "Al(CH3CH(CH3)O)(CH3)2 + Br → Al(CH3CH(CH2)O)(CH3)2 + HBr", "what": "Abstraction in the gas: Br takes H from C.", "abbreviations": {"CH3CH(CH3)O": "isopropoxide"}, "about": "One reaction of two uncharged molecules in the gas. The first is a precursor for atomic layer or chemical vapour deposition, a fragment of one or the product of its earlier exchanges, and the other a co-reactant, etchant, by-product or radical that it may meet. Such reactions run where doses overlap, and are only analogues of those on a surface. The reaction was listed by rule, so the same pair may react faster in another way, and its molecules may never have been made. Each is taken as a monomer, though some, such as BH3 and many of Al's, dimerise. Formulas show which atoms are joined, and no multiple bonds.", "method": {"program": "PySCF 2.15.1, in Gaussian basis sets with density fitting. Elements beyond Kr have scalar-relativistic core potentials, and lighter ones no relativity.", "search": "The learned potential OrbMol-v2 searched each molecule's shapes, conformers and spins. It sought the path from random guesses with the bonds half made, and by drawing the free molecules together, and followed each saddle down on both sides. Isomers of one complex are taken to interconvert freely.", "structures": "The lowest few forms of each molecule and the lowest path's saddles were relaxed in ωB97X-D3(BJ), in def2-TZVP with def2-SVP on C and H. So were that path's intermediates, and the reactants' complex and the deepest one where the potential binds them by over 34 kJ/mol, in one whole spin. That functional also gave the harmonic vibrations (by finite differences), the dipoles, the Mayer bond orders and the Hirshfeld charges, whose free atoms are spherical, spin-restricted Hartree–Fock ones.", "energies": "Single points on those structures in def2-TZVPD, with no counterpoise correction. ωB97M-V is the main method, and each molecule has the spin that is lowest in it. Open shells are unrestricted, and so is a singlet saddle, pair's complex or molecule with a partly filled d shell, where ωB97X-D3(BJ) finds that lower. Those states were tested for stability only in that functional, from which the others start. The d⁰ molecules of Cr, Ru and Os were tested too, unless a doubt says otherwise, but are taken as open shells only where all four functionals prefer that by 8 kJ/mol or more, since exact exchange favours it. Other singlet molecules are restricted and untested. r²SCAN has no exact exchange, and usually puts barriers too low. Spin–orbit coupling is left out, but for the levels of free O, OH and halogen atoms, which are from separate first-order PBE0 runs in our DFT code.", "CCSD(T)": "On restricted Hartree–Fock orbitals with a frozen core, in def2-TZVPP, plus MP2's change on going to def2-QZVPP. It isn't extrapolated to a complete basis. Transition metals' outer s and p shells, and the d shells of Ga to Br and In to I, are correlated in these valence bases with no counterpoise correction, which overbinds their saddles and complexes (by up to 26 kJ/mol, or 39%, in a few tests in MP2).", "thermal_terms": "Ideal gases at 1 bar, of rigid rotors with unscaled harmonic vibrations, each in one conformer. The entropy of modes under about 100 cm⁻¹ is damped by Grimme's formula. All the methods share these terms.", "rates": "Transition-state theory from the free reactants over each saddle, with Eckart's tunnelling. That is in series with their meeting, as hard spheres 5 Å across, and with the products' parting, by detailed balance with such a meeting (or for a single product, with its falling apart at kT/h). They're forward rates, in the limit of high pressure, with any complex in a steady state. An error of 10 kJ/mol changes one eightfold at 300 °C. The shared entropies' error can be tenfold too, and isn't in the spread."}, "known_errors": ["Against measurements on small molecules, ωB97M-V missed three of our five marks. Its reaction enthalpies are off by 7 kJ/mol on average (8%) in 27 cases with no transition metal, which passed, and by 20 (24%) in 14 with one, which missed. Its 16 rates of abstraction are off threefold on average, which passed. Its 12 other rates are off twentyfold, and their changes between like cases by 106%, which missed. The worst are its only two of transition metals: Ti(NMe2)4 with NH3 is ten million times too slow, for no known reason, and Fe(CO)4 with H2, which changes spin, 20,000 times too fast. Its 20 activation energies are off by 7 kJ/mol (42%), which missed. In that order CCSD(T), which lacks that Ti case, is off by 6%, 16%, elevenfold, eightfold and 21%. Four more cases have no calculated rate. Nearly all the rates are of silanes and germanes, and none is of Mo, W, Ru, Rh or Ir, nor of an exchange between centres, a silylation, an addition to an oxo or a transfer of O.", "In 47 random cases with a rate, most of them small, a separate search from other random starts gave one over ten times higher in 1 (2%), by 300,000 times, and over ten times lower in 2.", "DFT refines only the potential's lowest saddle for a stage, unless that fails. "], "molecules": {"Al(CH3CH(CH3)O)(CH3)2": {"spin": "singlet", "reacting_bonds": ["C–H 1.10 Å, order 0.97"], "charges_e": ["Al +0.61", "C -0.12"], "dipole_D": 0.99, "symmetry_number": 1}, "Br": {"spin": "doublet", "dipole_D": 0.0, "symmetry_number": 1}, "Al(CH3CH(CH2)O)(CH3)2": {"spin": "doublet", "charges_e": ["Al +0.60"], "dipole_D": 1.06, "symmetry_number": 1}, "HBr": {"spin": "singlet", "reacting_bonds": ["Br–H 1.42 Å, order 0.99"], "charges_e": ["Br -0.10"], "dipole_D": 0.95, "symmetry_number": 1}}, "reaction_enthalpy_at_298_K_kJ_mol": {"ωB97M-V": 70.6, "PW6B95-D3(BJ)": 63.7, "PBE0-D3(BJ)": 56.7, "r²SCAN-D4": 43.5, "CCSD(T)": 64.6, "range": "27.1 kJ/mol, 45% of their mean size", "signs": "agree"}, "of_which_zero_point_kJ_mol": -22.9, "reaction_entropy_at_298_K_J_mol_K": 23.9, "ωB97M-V_reaction_free_energy_at_1_bar_kJ_mol": {"100 °C": 61.5, "200 °C": 58.5, "300 °C": 55.4, "400 °C": 52.1}, "paths": [{"whole_spin": "doublet", "tries": 76, "path": "The lowest found. A lower one may exist.", "stages": [{"no_barrier": "On the potential the free products can fall together into the reactants' complex with no barrier. ωB97X-D3(BJ) single points at 19 places on that approach, from +4 to -165 kJ/mol over those molecules in their lowest spins, show none over 4 kJ/mol, though one between two of them wouldn't show, and that functional and basis tend to bind more than ωB97M-V does."}], "lowest_complexes_found": [{"what": "the reactants' complex", "enthalpy_over_the_free_reactants_at_298_K_kJ_mol": {"ωB97M-V": -114.9, "PW6B95-D3(BJ)": -130.1, "PBE0-D3(BJ)": -134.9, "r²SCAN-D4": -153.5, "range": "38.6 kJ/mol, 29% of their mean size", "signs": "agree"}, "entropy_at_298_K_J_mol_K": -118.8, "parting": ["C–H 1.10 Å, order 0.97"], "forming": ["Br–H 3.51 Å, order 0.00"], "other_bonds_between_the_two": ["Al–Br 2.28 Å, order 1.07"], "charge_on_the_first_reactants_atoms_e": 0.23, "spin_on_them": 0.96}]}], "rates": {"no_saddle": "The methods enter only by the reaction's free energy, so their agreement says nothing of the rate's error.", "°C": [100, 200, 300, 400], "log10_rate_constant_cm3_per_molecule_and_s": {"ωB97M-V": [-18.1, -15.9, -14.4, -13.4], "PW6B95-D3(BJ)": [-17.1, -15.1, -13.8, -12.9], "PBE0-D3(BJ)": [-16.2, -14.4, -13.2, -12.3], "r²SCAN-D4": [-14.3, -12.9, -12.0, -11.3], "CCSD(T)": [-17.3, -15.2, -13.9, -12.9], "range": [3.8, 3.0, 2.4, 2.1]}, "ωB97M-V_log10_chance_per_collision": [-8.6, -6.5, -5.0, -4.0], "ωB97M-V_limited_at_300_°C_by": "the products' parting, so this is only a ceiling, and the need to line up can make the real rate far lower"}, "doubts": ["Some of these results are doubtful; see the notes after them."], "notes_on_the_results": {"doubts": ["At 100 °C and 1 bar a complex's free energy in ωB97M-V is 71 kJ/mol under both the free reactants' and the products'. So once collisions have cooled it the pair can be held there, and the products may come far more slowly than this rate, which counts only free reactants."]}, "run_times": ["search over shapes, conformers and spins, with the learned potential OrbMol-v2, 3 runs (2 to 20 atoms): 14 to 82 s each on 4 vCPUs (AMD EPYC).", "ωB97X-D3(BJ) relaxations and vibrations, and single points in four functionals, in PySCF, 2 runs (19 to 20 atoms): 726 to 1,363 s each on 8 vCPUs (AMD EPYC, Intel Xeon).", "ωB97X-D3(BJ) relaxations and vibrations, and single points in four functionals, in PySCF, 2 runs (1 to 2 atoms): 7 to 10 s each on 4 vCPUs (AMD EPYC).", "search for a reaction's path, with the learned potential OrbMol-v2 (21 atoms): 674 s on 16 vCPUs (AMD EPYC).", "ωB97X-D3(BJ) single points along a path, in PySCF (21 atoms): 895 s on 8 vCPUs (AMD EPYC).", "ωB97X-D3(BJ) relaxation of a complex, its vibrations, and single points in four functionals, in PySCF (21 atoms): 3,751 s on 8 vCPUs (Intel Xeon).", "CCSD(T) in a triple-zeta basis, and MP2 in that and a quadruple-zeta one, in PySCF (20 atoms): 2,099 s on 16 vCPUs (Intel Xeon).", "CCSD(T) in a triple-zeta basis, and MP2 in that and a quadruple-zeta one, in PySCF, 2 runs (1 to 2 atoms): 5 to 6 s each on 4 vCPUs (AMD EPYC).", "CCSD(T) in a triple-zeta basis, and MP2 in that and a quadruple-zeta one, in PySCF (19 atoms): 10,458 s on 32 vCPUs (AMD EPYC)."]}